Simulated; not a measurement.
{"material": "Fm-3m BaSe(100) on R-3m YOF(0001)", "family": "junctions of semiconductors and insulators", "design": {"substrate": "YOF", "film": "BaSe", "fit": 1}, "method": "One abrupt interface between two stoichiometric slabs in vacuum, at 0 K, with the film strained to the substrate. Indices are on the axes of each space group's standard setting. Each crystal was relaxed beforehand in r²SCAN+rVV10 in VASP. The learned potential PET-MAD ranked its faces and endings, and with D3 chose the arrangement, and but for magnetic metals and some other magnets set the film's thinning and inner displacements and each slab's far face, which DFT holds as they are. r²SCAN+rVV10 in our DFT code (PAW, 480 eV, dipole correction) relaxed up to 6 Å on each side of the interface, and the same atoms of each slab alone, for up to three pairs of endings. The values are those of the pair with the highest work of separation less the cost of its two cuts, which is the potential's less what the bare slabs gain in DFT. Band edges are those of the unstrained bulk crystals in HSE06, plus any spin–orbit shift from r²SCAN in VASP, lined up by the atoms' potentials in each slab's middle, and followed to the interface along any field there.", "check_against_measurements": {"summary": "The valence offsets were compared with published measurements on 103 pairs, whatever face was measured, and the conduction offsets on 40, many of them derived from measured gaps. They were 0.91 and 0.93 eV off (root mean square). Half of the valence offsets were within 0.38 eV, but 19 missed by over 1 eV, and the worst by 3.9 eV. Sorted afterwards, those with a face that is said to be made neutral by a partly filled plane, or with a warning of a field, did no better than predicting no change, and those with a gap of over 6 eV were about 1.2 eV off. The work and the dipole are unchecked. About a fifth of the library was added after this comparison: most of its magnets, ordered alloys and semimetals, every crystal of over 24 atoms, and those with Pr, Nd or a noble gas.", "properties": {"valence offset": {"bar": "missed, with a mean error in a change of 0.92 eV, against a bar of 0.35 and 1.76 for predicting no change", "least_change_taken_as_resolved": "0.95 eV"}, "conduction offset": {"bar": "missed, with a mean error in a change of 0.70 eV, against a bar of 0.35 and 1.42 for predicting no change", "least_change_taken_as_resolved": "0.95 eV"}}}, "known_limit": "Our DFT code often warns that a k-mesh, which is shifted off Γ, lacks the crystal's symmetry. For 107 bulk crystals with that warning, the HSE06 gaps were within 0.1 eV of VASP's. Its effect on the slabs is untested.", "warnings": ["Nothing tests how far the two crystals would react in time, or whether this interface could be grown. Other faces, endings or oxygen contents can give very different values."], "substrate": {"formula": "YOF", "space_group": "R-3m", "lattice_lengths_A": [3.786, 3.786, 18.832], "face": "(0001)", "cells_in_the_ending": 1, "outer_planes_before_relaxing": "F, Y at 1.0 Å, O at 1.6 Å", "on_the_relaxed_bare_face": "each element's outermost atom lies at a depth of 0.0 Å for F, 1.1 Å for Y and 1.6 Å for O", "hse06_gap_eV": 6.66, "r2scan_rvv10_gap_without_spin_orbit_coupling_eV": 5.47, "spin_orbit_coupling_included": true, "bare_ionisation_energy_eV": 7.53, "bare_electron_affinity_eV": 0.87}, "film": {"formula": "BaSe", "space_group": "Fm-3m", "lattice_lengths_A": [6.609, 6.609, 6.609], "face": "(100)", "cells_in_the_ending": 1, "outer_planes_before_relaxing": "BaSe, BaSe at 3.3 Å", "on_the_relaxed_bare_face": "each element's outermost atom lies at a depth of 0.0 Å for Se and 0.0 Å for Ba", "note": "The lattice lengths are the unstrained crystal's, and the bare levels the strained film's.", "hse06_gap_eV": 2.67, "r2scan_rvv10_gap_without_spin_orbit_coupling_eV": 2.31, "spin_orbit_coupling_included": true, "bare_ionisation_energy_eV": 4.61, "bare_electron_affinity_eV": 1.94}, "fit": "3 cells of BaSe(100) on 5 of YOF(0001), with [001] along [10-10], in 62.1 Å² and 126 atoms; the film is strained by −0.8% and −4.5% in the plane and +1.1% along its normal", "values": {"valence_offset_eV": 2.86, "conduction_offset_eV": -1.13, "work_of_separation_J_per_m2": 0.36, "shortest_distance_across_A": 2.77, "interface_dipole_eV": -0.07, "alignment": "straddling (type I), with the lower conduction edge in BaSe and the higher valence edge in BaSe"}, "standard_errors": {}, "definitions": {"valence_offset_eV": "The film's valence edge less the substrate's.", "conduction_offset_eV": "The film's conduction edge less the substrate's.", "work_of_separation_J_per_m2": "The energy to part the interface into two relaxed slabs, with the film still strained.", "shortest_distance_across_A": "The shortest distance between an atom of the substrate and one of the film.", "interface_dipole_eV": "How far joining raises the film's levels against the substrate's, from where a common vacuum level puts them."}, "search": ["the learned potential PET-MAD, with D3's dispersion, relaxed 32 placings, and has a work of separation of 0.55 J/m² for this one", "YOF ends, before relaxing and in one cell of its face, in F, Y at 1.0 Å, O at 1.6 Å", "BaSe ends, before relaxing and in one cell of its face, in BaSe, BaSe at 3.3 Å"], "other_endings": [], "bonding": "shortest distance across 2.77 Å (Ba–F, the film's atom first); contacts within 1.17 times their covalent radii and 0.7 Å of both atoms' shortest: Ba–F 4.8 per nm² at 2.77–3.01 Å, Se–Y 1.6 per nm² at 3.59 Å", "structure": {"cell_A": [[0.0, 6.558, 0.0], [-9.465, -3.279, 0.0], [0.0, 0.0, 50.4]], "symbols": "F Y O O Y F F Y O O Y F F Y O O Y F F Y O O Y F F Y O O Y F F Y O O Y F F Y O O Y F F Y O O Y F F Y O O Y F F Y O O Y F F Y O O Y F F Y O O Y F F Y O O Y F F Y O O Y F F Y O O Y F Ba Se Ba Se Ba Se Ba Se Ba Se Ba Se Ba Se Ba Se Ba Se Ba Se Ba Se Ba Se Ba Se Ba Se Ba Se Ba Se Ba Se Ba Se", "substrate_atoms": 90, "positions_from_the_learned_potential_A": [[-5.68, 1.1, 6.73], [-7.57, 2.19, 7.79], [-7.57, 0.0, 8.36], [-7.57, 2.19, 10.05], [-0.0, 0.0, 10.61], [-5.68, 1.09, 11.67], [-5.68, 3.28, 13.02], [-5.68, 1.09, 14.07], [-7.57, 2.19, 14.63], [-5.68, 1.09, 16.34], [-7.57, 2.19, 16.9], [-7.57, 0.0, 17.95], [-7.57, 2.19, 19.35], [-9.43, 3.28, 20.36], [-5.72, 1.1, 20.97], [-5.71, 3.27, 22.7], [-5.64, 1.09, 23.23], [-7.6, 2.11, 24.43], [-1.89, 1.1, 6.73], [-3.79, 2.19, 7.79], [-3.78, 0.0, 8.36], [-3.79, 2.19, 10.05], [-5.68, 3.28, 10.61], [-1.89, 1.09, 11.67], [-1.89, 3.28, 13.02], [-1.89, 1.09, 14.07], [-3.79, 2.19, 14.63], [-1.89, 1.09, 16.34], [-3.79, 2.19, 16.9], [-3.79, 0.0, 17.95], [-3.8, 2.18, 19.35], [-5.71, 3.27, 20.37], [-1.88, 1.08, 20.88], [-1.88, 3.3, 22.55], [-1.92, 1.1, 23.07], [-3.67, 2.24, 24.18], [-3.78, 4.38, 6.73], [-5.68, -1.09, 7.79], [-5.68, 3.28, 8.36], [-5.68, -1.09, 10.05], [-7.57, 0.0, 10.61], [-3.79, 4.37, 11.67], [-3.79, -0.0, 13.02], [-3.79, 4.37, 14.07], [-5.68, -1.09, 14.63], [-3.79, 4.37, 16.34], [-5.68, -1.09, 16.9], [-5.68, 3.28, 17.95], [-5.7, -1.08, 19.35], [-7.57, -0.01, 20.4], [-3.81, 4.36, 20.9], [-3.82, 0.02, 22.57], [-3.76, 4.37, 23.1], [-5.46, -1.15, 24.43], [-7.57, -2.18, 6.73], [-9.46, -1.09, 7.79], [-9.46, 3.28, 8.36], [-9.46, -1.09, 10.05], [-1.89, 3.28, 10.61], [-7.57, -2.19, 11.67], [-7.57, -0.0, 13.02], [-7.57, -2.19, 14.07], [-9.47, -1.09, 14.63], [-7.57, -2.19, 16.34], [-9.47, -1.09, 16.9], [-9.47, -3.28, 17.95], [-9.45, -1.09, 19.35], [-1.88, 3.29, 20.31], [-7.57, -2.18, 20.99], [-7.57, -0.04, 22.77], [-7.58, -2.2, 23.29], [-0.27, 2.16, 24.4], [-9.46, 1.1, 6.73], [-1.89, 5.46, 7.79], [-1.89, 3.28, 8.36], [-1.89, 5.47, 10.05], [-3.79, 0.0, 10.61], [-9.47, 1.09, 11.67], [-0.0, 6.56, 13.02], [-9.47, 1.09, 14.07], [-1.89, 5.46, 14.63], [-0.0, 4.37, 16.34], [-1.89, 5.46, 16.9], [-1.89, 3.28, 17.95], [-1.88, 5.45, 19.35], [-3.82, 0.01, 20.32], [-9.43, 1.1, 20.96], [-9.43, 3.28, 22.67], [-0.05, 4.37, 23.2], [-1.96, 5.53, 24.13], [-1.44, 4.74, 43.66], [-1.44, 1.46, 43.67], [-1.44, 1.46, 40.39], [-1.44, 4.74, 40.38], [-1.44, 4.74, 37.04], [-1.44, 1.46, 37.04], [-1.44, 1.46, 33.7], [-1.44, 4.74, 33.7], [-1.45, 4.74, 30.32], [-1.43, 1.46, 30.38], [-1.42, 1.5, 26.95], [-1.42, 4.71, 27.12], [-7.75, -1.82, 43.66], [-7.75, 1.46, 43.67], [-7.75, 1.46, 40.39], [-7.75, -1.82, 40.38], [-7.75, -1.82, 37.04], [-7.75, 1.46, 37.04], [-7.75, 1.46, 33.7], [-7.75, -1.82, 33.7], [-7.75, -1.82, 30.32], [-7.75, 1.46, 30.44], [-7.74, 1.48, 27.08], [-7.74, -1.84, 27.08], [-4.6, 1.46, 43.66], [-4.59, 4.74, 43.67], [-4.6, 4.74, 40.39], [-4.6, 1.46, 40.38], [-4.6, 1.46, 37.04], [-4.6, 4.74, 37.04], [-4.6, 4.74, 33.7], [-4.6, 1.46, 33.7], [-4.59, 1.46, 30.33], [-4.6, 4.74, 30.4], [-4.62, 4.77, 26.99], [-4.62, 1.44, 27.14]], "relaxed_positions_A": [[-5.68, 1.1, 6.73], [-7.57, 2.19, 7.79], [-7.57, 0.0, 8.36], [-7.57, 2.19, 10.05], [-0.0, 0.0, 10.61], [-5.68, 1.09, 11.67], [-5.68, 3.28, 13.02], [-5.68, 1.09, 14.07], [-7.57, 2.19, 14.63], [-5.68, 1.09, 16.34], [-7.57, 2.19, 16.9], [-7.57, 0.0, 17.95], [-7.57, 2.19, 19.31], [-9.43, 3.28, 20.37], [-5.71, 1.1, 20.96], [-5.72, 3.27, 22.68], [-5.64, 1.09, 23.25], [-7.61, 2.09, 24.38], [-1.89, 1.1, 6.73], [-3.79, 2.19, 7.79], [-3.78, 0.0, 8.36], [-3.79, 2.19, 10.05], [-5.68, 3.28, 10.61], [-1.89, 1.09, 11.67], [-1.89, 3.28, 13.02], [-1.89, 1.09, 14.07], [-3.79, 2.19, 14.63], [-1.89, 1.09, 16.34], [-3.79, 2.19, 16.9], [-3.79, 0.0, 17.95], [-3.8, 2.18, 19.31], [-5.72, 3.27, 20.39], [-1.88, 1.08, 20.87], [-1.87, 3.3, 22.52], [-1.91, 1.1, 23.07], [-3.67, 2.24, 24.11], [-3.78, 4.38, 6.73], [-5.68, -1.09, 7.79], [-5.68, 3.28, 8.36], [-5.68, -1.09, 10.05], [-7.57, 0.0, 10.61], [-3.79, 4.37, 11.67], [-3.79, 0.0, 13.02], [-3.79, 4.37, 14.07], [-5.68, -1.09, 14.63], [-3.79, 4.37, 16.34], [-5.68, -1.09, 16.9], [-5.68, 3.28, 17.95], [-5.7, -1.08, 19.32], [-7.57, -0.02, 20.41], [-3.81, 4.36, 20.88], [-3.82, 0.02, 22.55], [-3.76, 4.38, 23.09], [-5.47, -1.14, 24.34], [-7.57, -2.18, 6.73], [-9.46, -1.09, 7.79], [-9.46, 3.28, 8.36], [-9.46, -1.09, 10.05], [-1.89, 3.28, 10.61], [-7.57, -2.19, 11.67], [-7.57, 0.0, 13.02], [-7.57, -2.19, 14.07], [-9.47, -1.09, 14.63], [-7.57, -2.19, 16.34], [-9.47, -1.09, 16.9], [-9.47, -3.28, 17.95], [-9.45, -1.09, 19.32], [-1.88, 3.29, 20.32], [-7.57, -2.17, 20.97], [-7.57, -0.04, 22.74], [-7.58, -2.2, 23.33], [-0.24, 2.18, 24.31], [-9.46, 1.1, 6.73], [-1.89, 5.46, 7.79], [-1.89, 3.28, 8.36], [-1.89, 5.47, 10.05], [-3.79, 0.0, 10.61], [-9.47, 1.09, 11.67], [0.0, 6.56, 13.02], [-9.47, 1.09, 14.07], [-1.89, 5.46, 14.63], [0.0, 4.37, 16.34], [-1.89, 5.46, 16.9], [-1.89, 3.28, 17.95], [-1.88, 5.45, 19.31], [-3.82, 0.01, 20.33], [-9.43, 1.1, 20.94], [-9.42, 3.29, 22.64], [-0.04, 4.37, 23.2], [-1.96, 5.53, 24.07], [-1.43, 4.73, 43.61], [-1.43, 1.45, 43.63], [-1.43, 1.45, 40.34], [-1.43, 4.73, 40.34], [-1.44, 4.72, 37.0], [-1.44, 1.45, 37.0], [-1.44, 1.45, 33.66], [-1.44, 4.72, 33.66], [-1.44, 4.72, 30.33], [-1.43, 1.44, 30.3], [-1.42, 1.46, 26.98], [-1.41, 4.69, 27.06], [-7.74, -1.83, 43.61], [-7.74, 1.45, 43.63], [-7.74, 1.45, 40.34], [-7.74, -1.83, 40.34], [-7.75, -1.83, 37.0], [-7.75, 1.45, 37.0], [-7.75, 1.45, 33.66], [-7.75, -1.83, 33.66], [-7.74, -1.83, 30.31], [-7.74, 1.45, 30.35], [-7.74, 1.45, 27.07], [-7.73, -1.86, 26.9], [-4.59, 1.45, 43.61], [-4.59, 4.73, 43.63], [-4.59, 4.73, 40.34], [-4.59, 1.45, 40.34], [-4.59, 1.45, 37.0], [-4.59, 4.72, 37.0], [-4.59, 4.72, 33.66], [-4.59, 1.45, 33.66], [-4.58, 1.44, 30.32], [-4.6, 4.72, 30.32], [-4.6, 4.74, 27.01], [-4.61, 1.41, 27.02]], "largest_force_eV_per_A": 0.036}, "run_times": ["structure search with the learned potential PET-MAD and D3 (126 atoms): 227 s on 16 vCPUs (AMD EPYC).", "r²SCAN+rVV10 potentials and edges of a bulk crystal in our DFT code, 2 runs (2 to 6 atoms): 7 to 11 s each on 16 vCPUs (AMD EPYC, Intel Xeon).", "HSE06 band edges of a bulk crystal in our DFT code, 2 runs (2 to 6 atoms): 6 to 9 s each on 16 vCPUs (AMD EPYC).", "r²SCAN+rVV10 relaxation of a slab in our DFT code, 3 runs (36 to 126 atoms): 26 to 966 s each on 16 vCPUs (AMD EPYC, Intel Xeon).", "r²SCAN+rVV10 single point of a slab in our DFT code, 3 runs (36 to 126 atoms): 18 to 159 s each on 16 vCPUs (AMD EPYC, Intel Xeon)."]}